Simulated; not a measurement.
{"formula": "CsGdCr2O8", "space_group": "P-3m1", "property": "refractive index and optical absorption", "method": {"name": "r²SCAN by independent particles, moved to HSE06's gap, without excitons, local fields, phonons or spin–orbit coupling", "program": "dft", "known_error": "We have no test on magnets, and in our tests on 54 other crystals with direct gaps over 1.2 eV, it missed the refractive index measured below the gap by 3% on average."}, "notes": ["In a magnet one shift for all transitions is crude, and those within an ion's own shell, which colour many such crystals, are missing. r²SCAN misplaces the f levels of Gd, so the transitions from or to them are unreliable.", "The chromate ion also absorbs light below this gap, by an excitation within the ion, so the gap is no edge of absorption. The onsets and the Abbe number are then too high, and the index too low.", "The onsets share the error of HSE06's gap. We have no test on chromates, and in our tests on 35 oxides of other early transition metals with wide gaps, HSE06 lay 1.0 eV above the measured edge of absorption on average.", "The remaining notes are on the crystal's structure and ground state.", "The gap in r²SCAN is typically 20 to 30% too narrow, by our tests.", "r²SCAN can choose the wrong magnetic order, or give one to a crystal that really has none."], "caution": "Some of these results are doubtful; see the notes after them.", "values": {"refractive_index_at_long_wavelengths": 1.87, "electronic_permittivity": 3.51, "refractive_index_at_589_nm": 1.94, "refractive_index_at_589_nm_by_polarisation": {"across c": 1.94, "along c": 1.96}, "birefringence_at_long_wavelengths": 0.024, "birefringence_at_589_nm": 0.019, "abbe_number": 17, "onset_of_direct_absorption_at_1_per_μm_eV": 4.16, "onset_above_band_gap_eV": 0.11, "onset_of_direct_absorption_at_10_per_μm_eV": 4.23, "direct_absorption_at_589_nm_per_μm": 0, "efficiency_of_an_ideal_solar_cell_0.5_μm_thick_by_direct_absorption_percent": 0.0}, "structure": {"cell": {"a": 5.794, "c": 8.283}, "sites": [["Cs", "1a", 0, 0, 0], ["Gd", "1b", 0, 0, 0.5], ["Cr", "2d", "1/3", "2/3", 0.264], ["O", "2d", "1/3", "2/3", 0.0713], ["O", "6i", 0.1777, 0.8223, 0.3293]], "relaxed_in": "r²SCAN", "starting_structure": "a guess, made by putting other elements into another crystal's structure, and relaxing or resizing it with learned potentials"}, "ground_state": {"method": "r²SCAN", "program": "dft", "energy_above_hull_meV_per_atom": 0, "magnetic_order": "antiferromagnetic", "kind_of_order_is_decided_in_this_method": false}, "notes_on_the_results": {"notes": ["Every transition is moved up by 1.08 eV, which makes the least direct gap 4.05 eV, as in HSE06. That is also its band gap.", "The transition across r²SCAN's least direct gap is forbidden or nearly so: its Kane energy 2|p|²/m is under 0.01 eV. The first transition at that point whose mean Kane energy is 1 eV or more lies 0.14 eV higher.", "The polarisations' onsets lie close together: their spread, from where one reaches 1 per μm to where all do, is 0.04 eV.", "Up to 11 eV, the mean ε₂, smoothed by 0.1 eV, has peaks of 6.7 at 4.6 eV, 4.3 at 6.2 eV, 4.0 at 7.6 eV and 3.3 at 8.4 eV.", "The order of its spins splits polarisations that the given structure makes alike, so the spread of the onsets is unsure, and the birefringence may owe something to that order.", "The remaining notes are on the crystal's structure and ground state.", "The magnetic order is undecided, since the lowest states are too close to rank with confidence."]}, "run_times": {"this_property": ["HSE06 single point with band energies (24 atoms, 18 k-points, bands at 6 k-points, spin-polarised): 98 s on 16 vCPUs (Intel Xeon).", "r²SCAN single point with independent-particle optics (24 atoms, 120 k-points, 240 bands, k·p interpolation between the k-points, spin-polarised): 1.7 min on 16 vCPUs (AMD EPYC).", "r²SCAN single point with independent-particle optics (24 atoms, 120 k-points, 1 k-point for the optics, 88 empty bands, spin-polarised): 4.3 min on 16 vCPUs (Intel Xeon).", "Together these used 2.0 vCPU-hours."]}}